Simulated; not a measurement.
{"property": "ideal tensile strength", "host": "GaSb", "host_structure": "zinc-blende", "load": "tension along [1 0 0]", "hydrostatic_pressure_GPa": -2, "series": ["The ideal strength of zinc-blende GaSb in tension along [1 0 0], by pressure"], "definition": "The crystal is stretched along [1 0 0], which is z, with its atoms and the other five stresses relaxed. The x axis is along [0 1 0]. The pressure, which is negative in tension, is applied first and kept. Strains are from that state, and stresses are beyond it. The ideal strength is the first peak of the true stress against the engineering strain, along a path that keeps the cell's periodicity and the symmetry that the load leaves. It is an upper bound for a crystal with no defects, and real ones usually fail far below it.", "method": "r²SCAN, PBEsol and RPBE each relaxed the crystal and followed its own path, in VASP 6.6.1 (a patched build), in a cell of 2 atoms with 4,096 k-points and Gaussian smearing of 0.1 eV. All values are from plane waves to 600 eV and the PAW datasets Ga_h and Sb_d_GW. Stresses were corrected for the basis's Pulay stress. An optimiser of ours relaxed whatever the load's symmetry leaves free, until what was left should change the stress by about 1% or 0.02 GPa, though a point, even the peak, can be some 6% high where the crystal is about to give way. The highest point was then nudged, within that symmetry, and relaxed again more tightly. A fall of under 2% or 0.03 GPa isn't counted as a peak. The peak is the highest calculated point, so its strain can be off by half a step, and its stress can be about 2% low. HSE06 is a single point at r²SCAN's peak, on 125 k-points. Its stress is the slope of its energy along that path, with r²SCAN's change to the finer mesh added, so it only estimates its own peak. The runs had no spin, and at the highest stress a start from parallel moments found no lower state. r²SCAN's path was tested near its highest stress, and further back if it was unstable there. The test took the phonons by finite displacements (Phonopy), at the 16 wavevectors of a supercell of 32 atoms with 27 k-points, and long waves in every direction from the elastic constants under that stress. It misses instabilities at other wavevectors, and any that has healed by that strain. Wavevectors are in the conventional cell's reciprocal vectors. Gaps are those on the k-mesh. There is no spin–orbit coupling, zero-point motion or temperature.", "known_errors": "Values of this sort haven't been checked against measurements. In a sample of cases, a finer k-mesh with less smearing moved most peaks by under 1%, but several metals' by up to 7%. Where a curve pauses, the mesh can also decide whether that pause counts as the first peak, and so change the value severalfold. Single points in a second code, our DFT code, on the same structures gave most peak stresses within 2%, and all over 1 GPa within 6%. Where PBEsol's peak was estimated in the same way as HSE06's, as a test, it missed that functional's own by 1% at the median, but by over 10% in a few cases.", "doubts": ["Some of these results are doubtful; see the notes after them."], "peak_stress_GPa": {"r2SCAN": 12.0, "PBEsol": 10.6, "RPBE": 8.38, "HSE06": 12.2}, "agreement": "The methods span 3.82 GPa, or 35% of their mean size.", "strain_at_the_peak_percent": {"r2SCAN": 30.0, "PBEsol": 27.5, "RPBE": 30.0}, "how_the_path_ends": {"r2SCAN, PBEsol and RPBE": "The stress passes through a smooth peak."}, "earlier_instability": "In r²SCAN no tested phonon or long wave is clearly unstable at a strain of 25.0%, where the stress is 96% of its highest.", "unstrained_crystal": {"space_group": "F-43m (216)", "conventional_cell_to_which_the_indices_refer": {"r2SCAN": {"a_ang": 6.221}, "PBEsol": {"a_ang": 6.2}, "RPBE": {"a_ang": 6.406}}, "structure_r2SCAN": {"cell_ang": [[3.111, 3.111, 0.0], [0.0, 3.111, 3.111], [3.111, 0.0, 3.111]], "atoms_ang": ["Ga 0.000 0.000 0.000", "Sb 1.555 1.555 1.555"]}}, "path_r2SCAN": {"columns": ["strain_percent", "stress_GPa", "enthalpy_meV_per_atom", "volume_change_percent", "strain_along_x_percent", "strain_along_y_percent", "the_Ga–Sb_bond_that_stretches_most_ang", "gap_eV"], "rows": ["0.0 | -0.01 | 0.0 | 0.0 | 0.0 | 0.0 | 2.694 | 0.0", "1.0 | 0.61 | 0.6 | 0.5 | -0.2 | -0.2 | 2.699 | 0.0", "2.5 | 1.54 | 3.6 | 1.2 | -0.6 | -0.6 | 2.705 | 0.0", "5.0 | 3.11 | 14.3 | 2.6 | -1.2 | -1.2 | 2.719 | 0.0", "7.5 | 4.68 | 32.1 | 4.1 | -1.6 | -1.6 | 2.735 | 0.0", "10.0 | 6.15 | 56.7 | 5.6 | -2.0 | -2.0 | 2.752 | 0.0", "12.5 | 7.49 | 87.4 | 7.4 | -2.3 | -2.3 | 2.771 | 0.0", "15.0 | 8.69 | 123.6 | 9.2 | -2.6 | -2.6 | 2.791 | 0.0", "17.5 | 9.72 | 164.6 | 11.0 | -2.8 | -2.8 | 2.812 | 0.0", "20.0 | 10.5 | 209.5 | 12.9 | -3.0 | -3.0 | 2.835 | 0.0", "22.5 | 11.1 | 257.4 | 14.6 | -3.3 | -3.3 | 2.856 | 0.0", "25.0 | 11.6 | 307.1 | 16.2 | -3.6 | -3.6 | 2.877 | 0.0", "27.5 | 11.9 | 358.3 | 17.8 | -3.9 | -3.9 | 2.899 | 0.0", "30.0 | 12.0 | 410.0 | 19.3 | -4.2 | -4.2 | 2.92 | 0.0", "32.5 | 11.9 | 461.4 | 20.3 | -4.7 | -4.7 | 2.939 | 0.0", "35.0 | 11.4 | 510.3 | 19.8 | -5.8 | -5.8 | 2.95 | 0.0"]}, "tests_of_stability_r2SCAN": {"columns": ["strain_percent", "lowest_phonon", "stiffness_of_the_softest_long_wave_GPa"], "rows": ["25.0 | 1.33 THz at q = (0, 0.5, -0.5) | 5.7"]}, "path_PBEsol_strain_percent_and_stress_GPa": "0.0 -0.01; 1.0 0.57; 2.5 1.41; 5.0 2.85; 7.5 4.25; 10.0 5.57; 12.5 6.81; 15.0 7.9; 17.5 8.77; 20.0 9.46; 22.5 10.0; 25.0 10.4; 27.5 10.6; 30.0 10.4", "path_RPBE_strain_percent_and_stress_GPa": "0.0 0.02; 1.0 0.49; 2.5 1.22; 5.0 2.41; 7.5 3.52; 10.0 4.57; 12.5 5.5; 15.0 6.33; 17.5 6.99; 20.0 7.47; 22.5 7.84; 25.0 8.12; 27.5 8.3; 30.0 8.38; 32.5 8.29; 35.0 8.06", "at_the_highest_stress_r2SCAN": {"space_group": "I-4m2 (119)", "stresses_xx_yy_zz_yz_xz_xy_GPa_tension_positive": [0.0, 0.0, 12.0, 0.0, 0.0, 0.0], "bonds_in_the_cell_with_their_lengths_unstrained_and_here_ang": ["4 Ga–Sb: 2.69 to 2.92"], "structure": {"cell_ang": [[2.979, 2.979, 0.0], [0.0, 2.979, 4.044], [2.979, 0.0, 4.044]], "atoms_ang": ["Ga 0.000 0.000 0.000", "Sb 1.490 1.490 2.022"]}}, "gaps_there_on_HSE06's_mesh_eV": {"HSE06": 0.0, "r2SCAN": 0.0}, "notes_on_the_results": {"doubts": ["HSE06's estimate is rough, since on its coarser k-mesh the same estimate of r²SCAN's own stress is 10% off."]}, "run_times": ["r²SCAN relaxation of the crystal, in VASP, 2 runs (2 atoms): 126 to 235 s each on 16 vCPUs (AMD EPYC).", "r²SCAN relaxations along the path, in VASP, 2 runs (2 atoms): 680 to 1,225 s each on 16 vCPUs (AMD EPYC).", "r²SCAN single point at the peak, and a trial of moments, in VASP (2 atoms): 311 s on 16 vCPUs (AMD EPYC).", "HSE06 single point at the peak, in VASP (2 atoms): 2,898 s on 32 vCPUs (AMD EPYC).", "r²SCAN single point at the peak, in VASP (2 atoms): 37 s on 16 vCPUs (AMD EPYC).", "r²SCAN phonons and stiffness of the unstrained crystal, in VASP (32 atoms): 6,868 s on 32 vCPUs (Intel Xeon).", "r²SCAN phonons and stiffness of the strained crystal, in VASP (32 atoms): 14,395 s on 32 vCPUs (AMD EPYC).", "PBEsol relaxation of the crystal, in VASP (2 atoms): 32 s on 16 vCPUs (Intel Xeon).", "PBEsol relaxations along the path, in VASP (2 atoms): 629 s on 16 vCPUs (AMD EPYC).", "RPBE relaxation of the crystal, in VASP (2 atoms): 60 s on 16 vCPUs (AMD EPYC).", "RPBE relaxations along the path, in VASP (2 atoms): 829 s on 16 vCPUs (AMD EPYC)."]}